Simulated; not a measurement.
{"material": "R-3m Ge₄As₂Te₇(0001) on Pnma YScO₃(110)", "family": "junctions of semiconductors and insulators", "design": {"substrate": "YScO3", "film": "Ge4As2Te7", "fit": 1}, "method": "One abrupt interface between two stoichiometric slabs in vacuum, at 0 K, with the film strained to the substrate. Indices are on the axes of each space group's standard setting. Each crystal was relaxed beforehand in r²SCAN+rVV10 in VASP. The learned potential PET-MAD ranked its faces and endings, and with D3 chose the arrangement, and but for magnetic metals and some other magnets set the film's thinning and inner displacements and each slab's far face, which DFT holds as they are. r²SCAN+rVV10 in our DFT code (PAW, 480 eV, dipole correction) relaxed up to 6 Å on each side of the interface, and the same atoms of each slab alone, for up to three pairs of endings. The values are those of the pair with the highest work of separation less the cost of its two cuts, which is the potential's less what the bare slabs gain in DFT. Band edges are those of the unstrained bulk crystals in HSE06, plus any spin–orbit shift, lined up by the atoms' potentials in each slab's middle, and followed to the interface along any field there. The spin–orbit shifts of Ge₄As₂Te₇ are HSE06's own, on that build. They're how far the whole zone's edges move, against the mean potential, when the coupling is turned on. The spin–orbit shifts of YScO₃ are from r²SCAN in VASP. A bare slab's levels follow its field only until a band edge reaches the Fermi level, but the dipole follows it all the way, as the joined cell's levels do.", "check_against_measurements": {"summary": "The valence offsets were compared with published measurements on 103 pairs, whatever face was measured, and the conduction offsets on 40, many of them derived from measured gaps. They were 0.91 and 0.93 eV off (root mean square). Half of the valence offsets were within 0.38 eV, but 19 missed by over 1 eV, and the worst by 3.9 eV. Sorted afterwards, those with a face that is said to be made neutral by a partly filled plane, or with a warning of a field, did no better than predicting no change, and those with a gap of over 6 eV were about 1.2 eV off. The work and the dipole are unchecked. About a fifth of the library was added after this comparison: most of its magnets, ordered alloys and semimetals, every crystal of over 24 atoms, and those with Pr, Nd or a noble gas.", "properties": {"valence offset": {"bar": "missed, with a mean error in a change of 0.92 eV, against a bar of 0.35 and 1.76 for predicting no change", "least_change_taken_as_resolved": "0.95 eV"}, "conduction offset": {"bar": "missed, with a mean error in a change of 0.70 eV, against a bar of 0.35 and 1.42 for predicting no change", "least_change_taken_as_resolved": "0.95 eV"}}}, "known_limit": "Our DFT code often warns that a k-mesh, which is shifted off Γ, lacks the crystal's symmetry. For 107 bulk crystals with that warning, the HSE06 gaps were within 0.1 eV of VASP's. Its effect on the slabs is untested.", "warnings": ["Nothing tests how far the two crystals would react in time, or whether this interface could be grown. Other faces, endings or oxygen contents can give very different values."], "caution": "Some of these results are doubtful; see the notes after them.", "substrate": {"formula": "YScO3", "space_group": "Pnma", "lattice_lengths_A": [5.715, 7.888, 5.417], "face": "(110)", "cells_in_the_ending": 1, "outer_planes_before_relaxing": "Y, O₂ at 0.5 Å, O at 0.9 Å, Sc₂ at 1.5 Å (the cut goes through a plane of YO₃, and leaves it partly filled, with O₂)", "on_the_relaxed_bare_face": "each element's outermost atom lies at a depth of 0.0 Å for Y, 0.1 Å for O and 1.2 Å for Sc", "hse06_gap_eV": 6.29, "r2scan_rvv10_gap_without_spin_orbit_coupling_eV": 5.03, "spin_orbit_coupling_included": true, "bare_ionisation_energy_eV": 5.85, "bare_electron_affinity_eV": -0.44}, "film": {"formula": "Ge4As2Te7", "space_group": "R-3m", "lattice_lengths_A": [4.142, 4.142, 70.963], "face": "(0001)", "cells_in_the_ending": 1, "outer_planes_before_relaxing": "Te, As at 1.5 Å", "on_the_relaxed_bare_face": "each element's outermost atom lies at a depth of 0.0 Å for Te, 1.5 Å for As and 5.1 Å for Ge", "note": "The lattice lengths are the unstrained crystal's, and the bare levels the strained film's.", "hse06_gap_eV": 0.12, "r2scan_rvv10_gap_without_spin_orbit_coupling_eV": 0.11, "spin_orbit_coupling_included": true, "bare_ionisation_energy_eV": null, "bare_electron_affinity_eV": null}, "fit": "7 cells of Ge₄As₂Te₇(0001) on 2 of YScO₃(110), with [5-4-10] along [001], in 105.5 Å² and 251 atoms; the film is strained by +2.6% and −1.1% in the plane and −0.2% along its normal", "values": {"valence_offset_eV": 1.92, "conduction_offset_eV": -4.25, "work_of_separation_J_per_m2": 0.38, "shortest_distance_across_A": 2.9, "interface_dipole_eV": 0.64, "alignment": "straddling (type I), with the lower conduction edge in Ge₄As₂Te₇ and the higher valence edge in Ge₄As₂Te₇"}, "standard_errors": {}, "definitions": {"valence_offset_eV": "The film's valence edge less the substrate's.", "conduction_offset_eV": "The film's conduction edge less the substrate's.", "work_of_separation_J_per_m2": "The energy to part the interface into two relaxed slabs, with the film still strained.", "shortest_distance_across_A": "The shortest distance between an atom of the substrate and one of the film.", "interface_dipole_eV": "How far joining raises the film's levels against the substrate's, from where a common vacuum level puts them."}, "search": ["the learned potential PET-MAD, with D3's dispersion, relaxed 64 placings of 2 pairs of endings, and has a work of separation of 0.49 J/m² for this one", "YScO₃ ends, before relaxing and in one cell of its face, in Y, O₂ at 0.5 Å, O at 0.9 Å, Sc₂ at 1.5 Å (the cut goes through a plane of YO₃, and leaves it partly filled, with O₂)", "Ge₄As₂Te₇ ends, before relaxing and in one cell of its face, in Te, As at 1.5 Å"], "other_endings": ["in the same DFT with YScO₃ ending in O₂, YO at 0.7 Å, Sc₂ at 1.4 Å, YO at 2.1 Å (the cut goes through a plane of YO₃, and leaves it partly filled, with O₂), which ranks 0.07 J/m² behind: valence offset +3.13 eV, conduction offset −3.04 eV, dipole +0.12 eV and work of separation 0.41 J/m², with a bare ionisation energy of 7.58 eV for YScO₃ and Te–O nearest across (its joined cell's furthest atom, of O, moved 0.61 Å; less sure, for a field in a slab)"], "bonding": "shortest distance across 2.90 Å (Te–O, the film's atom first); contacts within 1.17 times their covalent radii and 0.7 Å of both atoms' shortest: Te–Y 2.8 per nm² at 3.05–3.31 Å", "structure": {"cell_A": [[-10.834, 0.0, 0.0], [-5.417, -9.741, 0.0], [0.0, 0.0, 56.0]], "symbols": "Y O O O Sc Sc O Y O O O O Y O Sc Sc O Y O O O O Y O Sc Sc O Y O O O O Y O Sc Sc O Y O O O O Y O Sc Sc O Y O O O O Y O Sc Sc O Y O O O O Y O Sc Sc O Y O O O O Y O Sc Sc O O O Y Y O O O Sc Sc O Y O O O O Y O Sc Sc O Y O O O O Y O Sc Sc O Y O O O O Y O Sc Sc O Y O O O O Y O Sc Sc O Y O O O O Y O Sc Sc O Y O O O O Y O Sc Sc O Y O O O O Y O Sc Sc O O O Y Te As Te Ge Te Ge Te Ge Te Ge Te As Te Te As Te Ge Te Ge Te Ge Te Ge Te As Te Te As Te Ge Te Ge Te Ge Te Ge Te As Te Te As Te Ge Te Ge Te Ge Te Ge Te As Te Te As Te Ge Te Ge Te Ge Te Ge Te As Te Te As Te Ge Te Ge Te Ge Te Ge Te As Te Te As Te Ge Te Ge Te Ge Te Ge Te As Te", "substrate_atoms": 160, "positions_from_the_learned_potential_A": [[-10.9, -9.23, 7.35], [-9.96, -1.46, 7.44], [-7.56, -9.45, 7.52], [-6.14, -7.11, 7.85], [-7.95, -7.65, 8.52], [-10.74, -2.87, 8.55], [-9.74, -8.82, 9.11], [-8.34, -0.96, 9.23], [-8.78, -5.99, 9.3], [-6.26, -4.33, 9.63], [-9.17, -3.02, 9.68], [-6.17, -1.46, 9.75], [-5.42, -6.39, 9.84], [-7.1, -8.38, 10.18], [-10.83, -9.44, 10.82], [-8.07, -4.56, 10.61], [-9.19, -0.77, 11.33], [-10.72, -2.82, 11.61], [-10.14, -7.66, 11.65], [-7.08, -6.0, 11.83], [-9.73, -4.8, 11.94], [-7.42, -3.14, 12.13], [-8.02, -8.0, 12.2], [-6.47, -0.26, 12.47], [-8.13, -1.36, 13.03], [-10.83, -6.23, 13.03], [-9.81, -2.44, 13.61], [-8.23, -4.42, 13.89], [-8.83, -9.31, 13.92], [-6.44, -7.69, 14.14], [-9.15, -6.45, 14.23], [-6.12, -4.82, 14.45], [-5.52, -9.72, 14.48], [-7.1, -1.96, 14.76], [-10.83, -3.04, 15.34], [-8.13, -7.91, 15.34], [-9.15, -4.11, 15.92], [-10.73, -6.1, 16.2], [-10.13, -1.25, 16.23], [-7.1, -9.37, 16.45], [-9.81, -8.12, 16.55], [-7.42, -6.5, 16.76], [-8.02, -1.65, 16.79], [-6.44, -3.63, 17.08], [-8.13, -4.71, 17.66], [-10.83, -9.58, 17.66], [-9.81, -5.79, 18.24], [-8.23, -7.77, 18.52], [-8.83, -2.92, 18.55], [-6.44, -1.3, 18.77], [-9.15, -0.06, 18.86], [-6.12, -8.18, 19.08], [-5.52, -3.33, 19.11], [-7.1, -5.31, 19.39], [-10.83, -6.39, 19.97], [-8.13, -1.52, 19.97], [-9.18, -7.48, 20.52], [-10.73, -9.48, 20.81], [-10.13, -4.62, 20.87], [-7.02, -2.95, 21.05], [-9.79, -1.76, 21.16], [-7.43, -0.08, 21.33], [-8.0, -4.92, 21.42], [-6.49, -6.94, 21.66], [-8.11, -8.05, 22.16], [-10.78, -3.19, 22.4], [-9.8, -9.09, 22.83], [-8.12, -1.37, 23.13], [-8.85, -6.32, 23.35], [-6.44, -4.72, 23.3], [-8.95, -3.45, 23.33], [-6.07, -1.76, 23.68], [-5.59, -6.79, 23.76], [-6.97, -8.69, 23.82], [-5.28, -0.09, 24.5], [-7.97, -4.84, 24.49], [-8.83, -0.7, 25.11], [-10.34, -8.0, 25.45], [-7.12, -6.28, 25.5], [-8.25, -8.17, 25.48], [-5.48, -9.23, 7.35], [-4.55, -1.46, 7.44], [-12.98, -9.45, 7.52], [-11.56, -7.11, 7.85], [-13.37, -7.65, 8.52], [-5.33, -2.87, 8.55], [-15.15, -8.82, 9.11], [-2.92, -0.96, 9.23], [-3.36, -5.99, 9.3], [-11.68, -4.33, 9.63], [-3.75, -3.02, 9.68], [-11.59, -1.46, 9.75], [-10.84, -6.39, 9.84], [-12.51, -8.38, 10.18], [-5.42, -9.44, 10.82], [-2.65, -4.56, 10.61], [-3.77, -0.77, 11.33], [-5.3, -2.82, 11.61], [-4.73, -7.66, 11.65], [-12.5, -6.0, 11.83], [-4.32, -4.8, 11.94], [-2.0, -3.14, 12.13], [-13.44, -8.0, 12.2], [-1.05, -0.26, 12.47], [-2.71, -1.36, 13.03], [-5.42, -6.23, 13.03], [-4.39, -2.44, 13.61], [-2.81, -4.42, 13.89], [-14.24, -9.31, 13.92], [-11.86, -7.69, 14.14], [-3.73, -6.45, 14.23], [-11.54, -4.82, 14.45], [-10.94, -9.72, 14.48], [-1.68, -1.96, 14.76], [-5.42, -3.04, 15.34], [-13.54, -7.91, 15.34], [-3.73, -4.11, 15.92], [-5.31, -6.1, 16.2], [-4.71, -1.25, 16.23], [-12.52, -9.37, 16.45], [-15.23, -8.12, 16.55], [-12.84, -6.5, 16.76], [-2.61, -1.65, 16.79], [-11.86, -3.63, 17.08], [-2.71, -4.71, 17.66], [-5.42, -9.58, 17.66], [-4.39, -5.79, 18.24], [-13.64, -7.77, 18.52], [-3.41, -2.92, 18.55], [-1.03, -1.3, 18.77], [-3.73, -0.06, 18.86], [-11.54, -8.18, 19.08], [-10.94, -3.33, 19.11], [-12.52, -5.31, 19.39], [-5.42, -6.39, 19.97], [-2.71, -1.52, 19.97], [-14.6, -7.49, 20.52], [-5.31, -9.5, 20.8], [-4.7, -4.6, 20.85], [-12.43, -2.95, 21.05], [-4.37, -1.74, 21.16], [-2.02, -0.08, 21.33], [-13.42, -4.92, 21.4], [-11.9, -6.97, 21.66], [-13.55, -8.05, 22.19], [-5.34, -3.18, 22.39], [-15.21, -9.14, 22.81], [-2.7, -1.34, 23.17], [-14.28, -6.25, 23.22], [-11.89, -4.72, 23.33], [-3.54, -3.41, 23.37], [-11.48, -1.76, 23.69], [-11.06, -6.78, 23.75], [-12.45, -8.69, 23.86], [-10.65, -0.1, 24.5], [-13.47, -4.87, 24.48], [-3.45, -0.6, 25.11], [-4.77, -8.05, 25.41], [-12.68, -6.31, 25.55], [-13.54, -8.36, 25.72], [-10.28, -1.19, 48.65], [-8.66, -6.02, 47.12], [-9.46, -3.54, 45.3], [-7.05, -4.21, 43.63], [-8.66, -5.85, 41.83], [-9.38, -3.76, 40.1], [-7.12, -4.02, 38.38], [-8.62, -6.1, 36.61], [-9.43, -3.57, 34.92], [-10.94, -5.63, 33.09], [-8.64, -5.97, 31.43], [-9.33, -3.99, 29.51], [-7.71, -8.43, 28.41], [-11.05, -5.37, 48.65], [-4.02, -0.45, 47.12], [-10.23, -7.71, 45.3], [-7.83, -8.38, 43.63], [-4.02, -0.29, 41.83], [-10.15, -7.93, 40.1], [-7.89, -8.2, 38.38], [-3.97, -0.53, 36.61], [-10.21, -7.75, 34.92], [-6.3, -0.07, 33.09], [-4.0, -0.38, 31.46], [-10.11, -8.02, 29.62], [-3.09, -2.8, 28.01], [-3.32, -2.59, 48.65], [-12.53, -7.41, 47.12], [-13.33, -4.93, 45.3], [-10.92, -5.6, 43.63], [-12.53, -7.25, 41.83], [-13.25, -5.15, 40.1], [-10.99, -5.42, 38.38], [-12.49, -7.49, 36.61], [-13.3, -4.97, 34.92], [-3.97, -7.02, 33.09], [-12.49, -7.33, 31.42], [-13.12, -5.19, 29.5], [-6.28, -0.02, 28.02], [-4.09, -6.76, 48.65], [-7.89, -1.85, 47.12], [-14.1, -9.1, 45.3], [-6.28, -0.03, 43.63], [-7.89, -1.68, 41.83], [-14.02, -9.33, 40.1], [-11.76, -9.59, 38.38], [-7.84, -1.93, 36.61], [-14.07, -9.14, 34.92], [-10.16, -1.46, 33.09], [-7.83, -1.77, 31.42], [-13.95, -9.62, 29.5], [-7.06, -4.2, 28.0], [-7.18, -3.98, 48.65], [-5.57, -8.8, 47.12], [-6.36, -6.32, 45.3], [-3.96, -6.99, 43.63], [-5.57, -8.64, 41.83], [-6.28, -6.54, 40.1], [-4.02, -6.81, 38.38], [-5.52, -8.88, 36.61], [-6.34, -6.36, 34.92], [-7.84, -8.42, 33.09], [-5.5, -8.72, 31.48], [-6.12, -6.6, 29.64], [-10.18, -1.42, 27.97], [-7.96, -8.15, 48.65], [-11.76, -3.24, 47.12], [-1.72, -0.75, 45.3], [-10.15, -1.42, 43.63], [-11.76, -3.07, 41.83], [-1.64, -0.98, 40.1], [-10.21, -1.24, 38.38], [-11.71, -3.32, 36.61], [-1.69, -0.79, 34.92], [-3.2, -2.85, 33.09], [-11.68, -3.2, 31.51], [-1.5, -1.24, 29.63], [-10.84, -5.53, 27.91], [-11.83, -9.54, 48.65], [-4.79, -4.63, 47.12], [-5.59, -2.15, 45.3], [-3.18, -2.81, 43.63], [-4.79, -4.46, 41.83], [-5.51, -2.37, 40.1], [-3.25, -2.63, 38.38], [-4.75, -4.71, 36.61], [-5.56, -2.18, 34.92], [-7.07, -4.24, 33.09], [-4.72, -4.54, 31.41], [-5.43, -2.59, 29.52], [-4.01, -6.5, 27.96]], "relaxed_positions_A": [[-10.9, -9.23, 7.35], [-9.96, -1.46, 7.44], [-7.56, -9.45, 7.52], [-6.14, -7.11, 7.85], [-7.95, -7.65, 8.52], [-10.74, -2.87, 8.55], [-9.74, -8.82, 9.11], [-8.34, -0.96, 9.23], [-8.78, -5.99, 9.3], [-6.26, -4.33, 9.63], [-9.17, -3.02, 9.68], [-6.17, -1.46, 9.75], [-5.42, -6.39, 9.84], [-7.1, -8.38, 10.18], [-10.83, -9.44, 10.82], [-8.07, -4.56, 10.61], [-9.19, -0.77, 11.33], [-10.72, -2.82, 11.61], [-10.14, -7.66, 11.65], [-7.08, -6.0, 11.83], [-9.73, -4.8, 11.94], [-7.42, -3.14, 12.13], [-8.02, -8.0, 12.2], [-6.47, -0.26, 12.47], [-8.13, -1.36, 13.03], [-10.83, -6.23, 13.03], [-9.81, -2.44, 13.61], [-8.23, -4.42, 13.89], [-8.83, -9.31, 13.92], [-6.44, -7.69, 14.14], [-9.15, -6.45, 14.23], [-6.12, -4.82, 14.45], [-5.52, -9.72, 14.48], [-7.1, -1.96, 14.76], [-10.83, -3.04, 15.34], [-8.13, -7.91, 15.34], [-9.15, -4.11, 15.92], [-10.73, -6.1, 16.2], [-10.13, -1.25, 16.23], [-7.1, -9.37, 16.45], [-9.81, -8.12, 16.55], [-7.42, -6.5, 16.76], [-8.02, -1.65, 16.79], [-6.44, -3.63, 17.08], [-8.13, -4.71, 17.66], [-10.83, -9.58, 17.66], [-9.81, -5.79, 18.24], [-8.23, -7.77, 18.52], [-8.83, -2.92, 18.55], [-6.44, -1.3, 18.77], [-9.15, -0.06, 18.86], [-6.12, -8.18, 19.08], [-5.52, -3.33, 19.11], [-7.1, -5.31, 19.39], [-10.83, -6.39, 19.97], [-8.13, -1.52, 19.97], [-9.17, -7.47, 20.54], [-10.73, -9.48, 20.8], [-10.13, -4.63, 20.89], [-7.02, -2.95, 21.07], [-9.79, -1.76, 21.17], [-7.43, -0.09, 21.33], [-8.0, -4.92, 21.41], [-6.49, -6.94, 21.67], [-8.1, -8.07, 22.15], [-10.78, -3.2, 22.4], [-9.8, -9.08, 22.84], [-8.13, -1.37, 23.13], [-8.84, -6.38, 23.44], [-6.44, -4.74, 23.29], [-8.94, -3.47, 23.33], [-6.09, -1.78, 23.7], [-5.58, -6.8, 23.75], [-6.95, -8.69, 23.83], [-5.28, -0.11, 24.49], [-7.96, -4.83, 24.49], [-8.84, -0.7, 25.13], [-10.41, -8.03, 25.48], [-7.12, -6.23, 25.56], [-8.3, -8.1, 25.41], [-5.48, -9.23, 7.35], [-4.55, -1.46, 7.44], [-12.98, -9.45, 7.52], [-11.56, -7.11, 7.85], [-13.37, -7.65, 8.52], [-5.33, -2.87, 8.55], [-15.15, -8.82, 9.11], [-2.92, -0.96, 9.23], [-3.36, -5.99, 9.3], [-11.68, -4.33, 9.63], [-3.75, -3.02, 9.68], [-11.59, -1.46, 9.75], [-10.84, -6.39, 9.84], [-12.51, -8.38, 10.18], [-5.42, -9.44, 10.82], [-2.65, -4.56, 10.61], [-3.77, -0.77, 11.33], [-5.3, -2.82, 11.61], [-4.73, -7.66, 11.65], [-12.5, -6.0, 11.83], [-4.32, -4.8, 11.94], [-2.0, -3.14, 12.13], [-13.44, -8.0, 12.2], [-1.05, -0.26, 12.47], [-2.71, -1.36, 13.03], [-5.42, -6.23, 13.03], [-4.39, -2.44, 13.61], [-2.81, -4.42, 13.89], [-14.24, -9.31, 13.92], [-11.86, -7.69, 14.14], [-3.73, -6.45, 14.23], [-11.54, -4.82, 14.45], [-10.94, -9.72, 14.48], [-1.68, -1.96, 14.76], [-5.42, -3.04, 15.34], [-13.54, -7.91, 15.34], [-3.73, -4.11, 15.92], [-5.31, -6.1, 16.2], [-4.71, -1.25, 16.23], [-12.52, -9.37, 16.45], [-15.23, -8.12, 16.55], [-12.84, -6.5, 16.76], [-2.61, -1.65, 16.79], [-11.86, -3.63, 17.08], [-2.71, -4.71, 17.66], [-5.42, -9.58, 17.66], [-4.39, -5.79, 18.24], [-13.64, -7.77, 18.52], [-3.41, -2.92, 18.55], [-1.03, -1.3, 18.77], [-3.73, -0.06, 18.86], [-11.54, -8.18, 19.08], [-10.94, -3.33, 19.11], [-12.52, -5.31, 19.39], [-5.42, -6.39, 19.97], [-2.71, -1.52, 19.97], [-14.61, -7.49, 20.53], [-5.3, -9.5, 20.79], [-4.7, -4.6, 20.87], [-12.44, -2.95, 21.07], [-4.36, -1.73, 21.19], [-2.01, -0.09, 21.33], [-13.42, -4.93, 21.4], [-11.9, -6.99, 21.66], [-13.55, -8.06, 22.18], [-5.34, -3.19, 22.39], [-15.21, -9.14, 22.81], [-2.69, -1.35, 23.17], [-14.26, -6.28, 23.24], [-11.88, -4.75, 23.33], [-3.54, -3.42, 23.38], [-11.48, -1.77, 23.71], [-11.06, -6.81, 23.73], [-12.45, -8.7, 23.85], [-10.66, -0.1, 24.5], [-13.46, -4.87, 24.46], [-3.45, -0.59, 25.11], [-4.77, -8.04, 25.43], [-12.69, -6.28, 25.62], [-13.53, -8.35, 25.68], [-10.32, -1.2, 48.69], [-8.7, -6.03, 47.16], [-9.5, -3.55, 45.33], [-7.09, -4.21, 43.66], [-8.7, -5.86, 41.86], [-9.41, -3.77, 40.14], [-7.15, -4.03, 38.41], [-8.65, -6.11, 36.65], [-9.47, -3.58, 34.95], [-10.97, -5.64, 33.13], [-8.68, -5.96, 31.45], [-9.44, -4.05, 29.5], [-7.77, -8.41, 28.39], [-11.09, -5.38, 48.69], [-4.06, -0.46, 47.16], [-10.27, -7.72, 45.33], [-7.86, -8.39, 43.66], [-4.05, -0.3, 41.86], [-10.19, -7.94, 40.14], [-7.93, -8.21, 38.41], [-4.01, -0.54, 36.65], [-10.24, -7.76, 34.95], [-6.33, -0.07, 33.13], [-4.04, -0.37, 31.48], [-10.22, -8.09, 29.67], [-3.14, -2.77, 28.04], [-3.35, -2.59, 48.69], [-12.57, -7.42, 47.16], [-13.36, -4.94, 45.33], [-10.96, -5.6, 43.66], [-12.57, -7.25, 41.86], [-13.28, -5.16, 40.14], [-11.02, -5.42, 38.41], [-12.52, -7.5, 36.65], [-13.34, -4.97, 34.95], [-4.01, -7.03, 33.13], [-12.54, -7.31, 31.45], [-13.21, -5.13, 29.41], [-6.31, -0.04, 28.07], [-4.12, -6.77, 48.69], [-7.93, -1.85, 47.16], [-14.14, -9.11, 45.33], [-6.32, -0.04, 43.66], [-7.92, -1.69, 41.86], [-14.06, -9.33, 40.14], [-11.8, -9.6, 38.41], [-7.88, -1.93, 36.65], [-14.11, -9.15, 34.95], [-10.2, -1.47, 33.13], [-7.86, -1.81, 31.42], [-13.99, -9.65, 29.59], [-7.13, -4.26, 28.04], [-7.22, -3.99, 48.69], [-5.6, -8.81, 47.16], [-6.4, -6.33, 45.33], [-3.99, -7.0, 43.66], [-5.6, -8.64, 41.86], [-6.32, -6.55, 40.14], [-4.06, -6.81, 38.41], [-5.56, -8.89, 36.65], [-6.37, -6.37, 34.95], [-7.88, -8.42, 33.13], [-5.53, -8.72, 31.49], [-6.18, -6.64, 29.66], [-10.2, -1.42, 28.02], [-7.99, -8.16, 48.69], [-11.79, -3.24, 47.16], [-1.76, -0.76, 45.33], [-10.18, -1.43, 43.66], [-11.79, -3.08, 41.86], [-1.67, -0.98, 40.14], [-10.25, -1.25, 38.41], [-11.75, -3.33, 36.65], [-1.73, -0.8, 34.95], [-3.24, -2.86, 33.13], [-11.72, -3.19, 31.53], [-1.54, -1.22, 29.64], [-10.98, -5.56, 27.85], [-11.86, -9.55, 48.69], [-4.83, -4.64, 47.16], [-5.63, -2.15, 45.33], [-3.22, -2.82, 43.66], [-4.83, -4.47, 41.86], [-5.54, -2.38, 40.14], [-3.29, -2.64, 38.41], [-4.78, -4.72, 36.65], [-5.6, -2.19, 34.95], [-7.1, -4.25, 33.13], [-4.78, -4.55, 31.45], [-5.57, -2.63, 29.6], [-4.09, -6.5, 27.9]], "largest_force_eV_per_A": 0.046}, "notes_on_the_results": {"warnings": ["YScO₃'s bare levels, and so the dipole, are those of its partly filled plane, and may be far from a real surface's. So may the line-up, where the crystals hardly bond.", "The slab of Ge₄As₂Te₇ carries a field, by which its levels are put 0.20 eV lower at the interface than in its middle. The values are less sure for that.", "Spin–orbit coupling may close or invert Ge₄As₂Te₇'s gap, so its edges may be out by a few tenths of an eV.", "The comparison with measurements had no search of the whole zone, and took every spin–orbit shift from r²SCAN, so it doesn't test how the edges of Ge₄As₂Te₇ are found here."], "why_null": "Values of bare_ionisation_energy_eV and bare_electron_affinity_eV that aren't known to be sound are left out."}, "run_times": ["structure search with the learned potential PET-MAD and D3 (251 atoms): 863 s on 16 vCPUs (AMD EPYC).", "r²SCAN+rVV10 potentials and edges of a bulk crystal in our DFT code, 2 runs (13 to 20 atoms): 8 to 13 s each on 16 vCPUs (AMD EPYC).", "HSE06 band edges of a bulk crystal in our DFT code (20 atoms): 14 s on 60 vCPUs (AMD EPYC).", "HSE06 band edges of a bulk crystal in our DFT code (13 atoms): 43 s on 16 vCPUs (AMD EPYC).", "r²SCAN+rVV10 relaxation of a slab in our DFT code, 5 runs (91 to 251 atoms): 135 to 1,988 s each on 16 vCPUs (AMD EPYC, Intel Xeon).", "r²SCAN+rVV10 single point of a slab in our DFT code, 5 runs (91 to 251 atoms): 45 to 670 s each on 16 vCPUs (AMD EPYC, Intel Xeon).", "HSE06 band edges of YScO₃, at listed points and over the zone, in our DFT code (20 atoms): 14 s on 16 vCPUs (AMD EPYC).", "HSE06 band edges of Ge₄As₂Te₇, at listed points and over the zone, in our DFT code (13 atoms): 103 s on 16 vCPUs (AMD EPYC).", "HSE06 band edges of Ge₄As₂Te₇ over the zone, without and with spin–orbit coupling, each started from r²SCAN, in our DFT code (13 atoms): 436 s on 16 vCPUs (Intel Xeon)."]}